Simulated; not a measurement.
{"reaction": "MoO2Br2 + CH3SH → MoO2(CH3S)Br + HBr", "what": "Protolysis in the gas: the CH3S of CH3SH takes the place of Br on Mo, and that leaves with its H.", "about": "One reaction of two uncharged molecules in the gas. The first is a precursor for atomic layer or chemical vapour deposition, a fragment of one or the product of its earlier exchanges, and the other a co-reactant, etchant, by-product or radical that it may meet. Such reactions run where doses overlap, and are only analogues of those on a surface. The reaction was listed by rule, so the same pair may react faster in another way, and its molecules may never have been made. Each is taken as a monomer, though some, such as BH3 and many of Al's, dimerise. Formulas show which atoms are joined, and no multiple bonds.", "method": {"program": "PySCF 2.15.1, in Gaussian basis sets with density fitting. Elements beyond Kr have scalar-relativistic core potentials, and lighter ones no relativity.", "search": "The learned potential OrbMol-v2 searched each molecule's shapes, conformers and spins. It sought the path from random guesses with the bonds half made, and by drawing the free molecules together, and followed each saddle down on both sides. Isomers of one complex are taken to interconvert freely.", "structures": "The lowest few forms of each molecule and the lowest path's saddles were relaxed in ωB97X-D3(BJ), in def2-TZVP with def2-SVP on C and H. So were that path's intermediates, and the reactants' complex and the deepest one where the potential binds them by over 34 kJ/mol, in one whole spin. That functional also gave the harmonic vibrations (by finite differences), the dipoles, the Mayer bond orders and the Hirshfeld charges, whose free atoms are spherical, spin-restricted Hartree–Fock ones.", "energies": "Single points on those structures in def2-TZVPD, with no counterpoise correction. ωB97M-V is the main method, and each molecule has the spin that is lowest in it. Open shells are unrestricted, and so is a singlet saddle, pair's complex or molecule with a partly filled d shell, where ωB97X-D3(BJ) finds that lower. Those states were tested for stability only in that functional, from which the others start. The d⁰ molecules of Cr, Ru and Os were tested too, unless a doubt says otherwise, but are taken as open shells only where all four functionals prefer that by 8 kJ/mol or more, since exact exchange favours it. Other singlet molecules are restricted and untested. r²SCAN has no exact exchange, and usually puts barriers too low. Spin–orbit coupling is left out, but for the levels of free O, OH and halogen atoms, which are from separate first-order PBE0 runs in our DFT code.", "CCSD(T)": "On restricted Hartree–Fock orbitals with a frozen core, in def2-TZVPP, plus MP2's change on going to def2-QZVPP. It isn't extrapolated to a complete basis. Transition metals' outer s and p shells, and the d shells of Ga to Br and In to I, are correlated in these valence bases with no counterpoise correction, which overbinds their saddles and complexes (by up to 26 kJ/mol, or 39%, in a few tests in MP2).", "thermal_terms": "Ideal gases at 1 bar, of rigid rotors with unscaled harmonic vibrations, each in one conformer. The entropy of modes under about 100 cm⁻¹ is damped by Grimme's formula. All the methods share these terms.", "rates": "Transition-state theory from the free reactants over each saddle, with Eckart's tunnelling. That is in series with their meeting, as hard spheres 5 Å across, and with the products' parting, by detailed balance with such a meeting (or for a single product, with its falling apart at kT/h). They're forward rates, in the limit of high pressure, with any complex in a steady state. An error of 10 kJ/mol changes one eightfold at 300 °C. The shared entropies' error can be tenfold too, and isn't in the spread."}, "known_errors": ["Against measurements on small molecules, ωB97M-V missed three of our five marks. Its reaction enthalpies are off by 7 kJ/mol on average (8%) in 27 cases with no transition metal, which passed, and by 20 (24%) in 14 with one, which missed. Its 16 rates of abstraction are off threefold on average, which passed. Its 12 other rates are off twentyfold, and their changes between like cases by 106%, which missed. The worst are its only two of transition metals: Ti(NMe2)4 with NH3 is ten million times too slow, for no known reason, and Fe(CO)4 with H2, which changes spin, 20,000 times too fast. Its 20 activation energies are off by 7 kJ/mol (42%), which missed. In that order CCSD(T), which lacks that Ti case, is off by 6%, 16%, elevenfold, eightfold and 21%. Four more cases have no calculated rate. Nearly all the rates are of silanes and germanes, and none is of Mo, W, Ru, Rh or Ir, nor of an exchange between centres, a silylation, an addition to an oxo or a transfer of O.", "In 47 random cases with a rate, most of them small, a separate search from other random starts gave one over ten times higher in 1 (2%), by 300,000 times, and over ten times lower in 2.", "DFT refines only the potential's lowest saddle for a stage, unless that fails. "], "molecules": {"MoO2Br2": {"spin": "singlet", "reacting_bonds": ["Mo–Br 2.38 Å, order 1.03"], "charges_e": ["Mo +0.83"], "dipole_D": 1.25, "symmetry_number": 2}, "CH3SH": {"spin": "singlet", "reacting_bonds": ["H–S 1.34 Å, order 0.98"], "dipole_D": 1.59, "symmetry_number": 1}, "MoO2(CH3S)Br": {"spin": "singlet", "reacting_bonds": ["Mo–S 2.28 Å, order 1.19"], "charges_e": ["Mo +0.80"], "dipole_D": 3.21, "symmetry_number": 1}, "HBr": {"spin": "singlet", "reacting_bonds": ["H–Br 1.42 Å, order 0.99"], "dipole_D": 0.95, "symmetry_number": 1}}, "reaction_enthalpy_at_298_K_kJ_mol": {"ωB97M-V": 24.2, "PW6B95-D3(BJ)": 22.5, "PBE0-D3(BJ)": 20.1, "r²SCAN-D4": 20.7, "CCSD(T)": 23.9, "range": "4.1 kJ/mol, 18% of their mean size", "signs": "agree"}, "of_which_zero_point_kJ_mol": -4.9, "reaction_entropy_at_298_K_J_mol_K": -8.3, "ωB97M-V_reaction_free_energy_at_1_bar_kJ_mol": {"100 °C": 27.6, "200 °C": 28.8, "300 °C": 30.0, "400 °C": 31.1}, "paths": [{"whole_spin": "singlet", "tries": 192, "path": "The lowest found. A lower one may exist.", "stages": [{"saddle_between": "the reactants' complex and the products' complex, by descents in DFT", "imaginary_mode_cm-1": "287i", "enthalpy_over_the_free_reactants_at_298_K_kJ_mol": {"ωB97M-V": 61.3, "PW6B95-D3(BJ)": 55.3, "PBE0-D3(BJ)": 43.9, "r²SCAN-D4": 44.6, "CCSD(T)": 57.0, "range": "17.4 kJ/mol, 33% of their mean size", "signs": "agree"}, "of_which_zero_point_kJ_mol": -5.6, "entropy_at_298_K_J_mol_K": -164.2, "parting": ["Mo–Br 2.96 Å, order 0.40", "H–S 1.81 Å, order 0.28"], "forming": ["Mo–S 2.42 Å, order 0.86", "H–Br 1.56 Å, order 0.65"], "charge_on_the_first_reactants_atoms_e": -0.09, "structure_Å": "Mo 0.00 0.00 0.00; Br -2.24 1.79 0.74; Br -1.76 -1.65 0.28; O 0.03 0.63 -1.53; O 1.32 -1.00 0.11; C 0.61 0.65 2.95; H 0.89 1.23 3.83; H -0.46 0.37 3.04; H 1.23 -0.26 2.89; S 0.89 1.68 1.48; H -0.83 2.19 1.27"}], "lowest_complexes_found": [{"what": "the reactants' complex", "enthalpy_over_the_free_reactants_at_298_K_kJ_mol": {"ωB97M-V": -29.6, "PW6B95-D3(BJ)": -31.4, "PBE0-D3(BJ)": -35.8, "r²SCAN-D4": -32.3, "range": "6.2 kJ/mol, 19% of their mean size", "signs": "agree"}, "entropy_at_298_K_J_mol_K": -161.3, "parting": ["Mo–Br 2.48 Å, order 0.90", "H–S 1.34 Å, order 0.94"], "forming": ["Mo–S 2.61 Å, order 0.55", "H–Br 3.12 Å, order 0.00"], "charge_on_the_first_reactants_atoms_e": -0.29}]}], "rates": {"°C": [100, 200, 300, 400], "log10_rate_constant_cm3_per_molecule_and_s": {"ωB97M-V": [-23.6, -21.7, -20.4, -19.5], "PW6B95-D3(BJ)": [-22.8, -21.0, -19.9, -19.0], "PBE0-D3(BJ)": [-21.2, -19.8, -18.8, -18.1], "r²SCAN-D4": [-21.3, -19.9, -18.9, -18.2], "CCSD(T)": [-23.0, -21.2, -20.0, -19.2], "range": [2.4, 1.9, 1.6, 1.4]}, "ωB97M-V_log10_chance_per_collision": [-14.2, -12.3, -11.0, -10.1], "ωB97M-V_limited_at_300_°C_by": "a saddle", "ωB97M-V_tunnelling_factor_at_the_highest_saddle": [1.1, 1.0, 1.0, 1.0]}, "run_times": ["search over shapes, conformers and spins, with the learned potential OrbMol-v2, 4 runs (2 to 9 atoms): 14 to 20 s each on 4 vCPUs (AMD EPYC, Intel Xeon).", "ωB97X-D3(BJ) relaxations and vibrations, and single points in four functionals, in PySCF, 2 runs (5 to 9 atoms): 280 to 763 s each on 8 vCPUs (AMD EPYC).", "ωB97X-D3(BJ) relaxations and vibrations, and single points in four functionals, in PySCF, 2 runs (2 to 6 atoms): 10 to 39 s each on 4 vCPUs (AMD EPYC).", "search for a reaction's path, with the learned potential OrbMol-v2, 2 runs (11 atoms): 259 to 388 s each on 16 vCPUs (AMD EPYC, Intel Xeon).", "ωB97X-D3(BJ) saddle search and vibrations, and single points in four functionals, in PySCF (11 atoms): 2,996 s on 8 vCPUs (AMD EPYC).", "ωB97X-D3(BJ) relaxation of a complex, its vibrations, and single points in four functionals, in PySCF (11 atoms): 1,208 s on 8 vCPUs (AMD EPYC).", "CCSD(T) in a triple-zeta basis, and MP2 in that and a quadruple-zeta one, in PySCF (11 atoms): 2,899 s on 32 vCPUs (AMD EPYC).", "CCSD(T) in a triple-zeta basis, and MP2 in that and a quadruple-zeta one, in PySCF (5 atoms): 796 s on 8 vCPUs (AMD EPYC).", "CCSD(T) in a triple-zeta basis, and MP2 in that and a quadruple-zeta one, in PySCF, 2 runs (2 to 6 atoms): 6 to 28 s each on 4 vCPUs (AMD EPYC).", "CCSD(T) in a triple-zeta basis, and MP2 in that and a quadruple-zeta one, in PySCF (9 atoms): 1,419 s on 16 vCPUs (AMD EPYC)."]}